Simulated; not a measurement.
{"series": "O replaced by 2 Br (3/2 for each (1×1) cell), on bare (001) faces of the class: oxide", "what_changes": "the material, and with it the slab's cell and thickness", "about": "These values are gathered from the members' own records, and the series may have further members that aren't given here. A pair of members is compared in the methods that have both. The methods disagree on it if two put it in opposite orders, each by more than any stated margin, and it's otherwise too close to tell if one is within that margin. Signs are counted likewise. A percentage is null where the mean size is within the margin. Agreement between methods doesn't show that they're right.", "quantities": [{"quantity": "the mean energy of O(surface) + 2 HBr(g) → 2 Br(surface) + H₂O(g), in eV", "methods_and_checks": [{"for": ["a rearranged form of bare monoclinic HfO₂(001), at 5.7 per nm²", "a rearranged form of bare monoclinic ZrO₂(001), at 5.6 per nm²"], "about": "r²SCAN+rVV10, on the lowest structures that a search on learned potentials and DFT's relaxations found. A mean or a change counts from the starting surface. RPBE, rev-vdW-DF2 and HSE06 are single points on the r²SCAN+rVV10 structures and lattice, and of those only rev-vdW-DF2 has dispersion. The cell keeps the untreated lattice, so a modified layer can be strained. Energies have no zero-point, thermal or spin–orbit terms, and none is a barrier. These values haven't been checked against measurements. The starting surface is a rearranged form, which a search with nothing added found below the surface as it was first made."}, {"for": ["bare monoclinic WO₃(001), at 2.8 per nm²"], "about": "r²SCAN+rVV10, on the lowest structures that a search on learned potentials and DFT's relaxations found. A mean or a change counts from the starting surface. RPBE, rev-vdW-DF2 and HSE06 are single points on the r²SCAN+rVV10 structures and lattice, and of those only rev-vdW-DF2 has dispersion. The cell keeps the untreated lattice, so a modified layer can be strained. Energies have no zero-point, thermal or spin–orbit terms, and none is a barrier. These values haven't been checked against measurements."}], "members": [{"member": "a rearranged form of bare monoclinic HfO₂(001), at 5.7 per nm²", "note": "Back bonds broken in the cell, besides those of the atoms that were exchanged: 5. Added atoms that lie beneath a neighbour: 1. Atoms other than H, N, O, S and halogens that lie over 1.2 Å from the starting places that they best match: 2 Hf (up to 4.9 Å; 2 lifted by over 1.5 Å, and at most 3.1). New bonds among the surface's own atoms: 4 Hf–O.", "r²SCAN+rVV10": -1.26, "RPBE": -0.49, "rev-vdW-DF2": -1.06, "HSE06": -0.96}, {"member": "a rearranged form of bare monoclinic ZrO₂(001), at 5.6 per nm²", "note": "Back bonds broken in the cell, besides those of the atoms that were exchanged: 5. Added atoms that lie beneath a neighbour: 3. Atoms other than H, N, O, S and halogens that lie over 1.2 Å from the starting places that they best match: 3 Zr (up to 4.1 Å; 2 lifted by over 1.5 Å, and at most 3.0). New bonds among the surface's own atoms: 4 Zr–O.", "r²SCAN+rVV10": -1.31, "RPBE": -0.43, "rev-vdW-DF2": -1.09, "HSE06": -0.97}, {"member": "bare monoclinic WO₃(001), at 2.8 per nm²", "note": "The added atoms lie on the surface, and break none of its back bonds. Its own record lists a doubt.", "r²SCAN+rVV10": -0.78, "RPBE": 0.35, "rev-vdW-DF2": -0.64, "HSE06": -0.18}], "agreement": {"margin": 0.03, "all methods": {"on_each_member's_sign": {"agree": 2, "disagree": 1}, "on_each_pair's_order": {"agree": 2, "disagree": 1}}, "RPBE against r²SCAN+rVV10": {"on_each_member's_sign": {"agree": 2, "disagree": 1}, "on_each_pair's_order": {"agree": 2, "disagree": 1}, "mean_difference": 0.927, "mean_absolute_difference_as_percent_of_the_mean_size": 83.0, "mean_absolute_difference_in_changes_between_members_as_percent_of_their_mean_size": 67.9}, "rev-vdW-DF2 against r²SCAN+rVV10": {"on_each_member's_sign": {"agree": 3, "disagree": 0}, "on_each_pair's_order": {"agree": 2, "disagree": 0, "too_close_to_tell": 1}, "mean_difference": 0.187, "mean_absolute_difference_as_percent_of_the_mean_size": 16.7, "mean_absolute_difference_in_changes_between_members_as_percent_of_their_mean_size": 15.1}, "HSE06 against r²SCAN+rVV10": {"on_each_member's_sign": {"agree": 3, "disagree": 0}, "on_each_pair's_order": {"agree": 2, "disagree": 0, "too_close_to_tell": 1}, "mean_difference": 0.413, "mean_absolute_difference_as_percent_of_the_mean_size": 37.0, "mean_absolute_difference_in_changes_between_members_as_percent_of_their_mean_size": 56.6}}}, {"quantity": "the rise of the vacuum level over the slab's inside, in eV", "methods_and_checks": [{"for": ["a rearranged form of bare monoclinic HfO₂(001), at 5.7 per nm²", "a rearranged form of bare monoclinic ZrO₂(001), at 5.6 per nm²"], "about": "r²SCAN+rVV10, on the lowest structures that a search on learned potentials and DFT's relaxations found. A mean or a change counts from the starting surface. RPBE, rev-vdW-DF2 and HSE06 are single points on the r²SCAN+rVV10 structures and lattice, and of those only rev-vdW-DF2 has dispersion. The cell keeps the untreated lattice, so a modified layer can be strained. Energies have no zero-point, thermal or spin–orbit terms, and none is a barrier. These values haven't been checked against measurements. The starting surface is a rearranged form, which a search with nothing added found below the surface as it was first made. A rebuilt layer's shift of levels depends on the structure that its search ended in, which all the methods share. In 76 such layers a second search moved it by a mean 22% (0.24 eV) in r²SCAN+rVV10, and by up to 2 eV, with a change of sign. It moved 78 plain overlayers' shifts by a mean 4%, and seven of those by 0.05 to 0.5 eV."}, {"for": ["bare monoclinic WO₃(001), at 2.8 per nm²"], "about": "r²SCAN+rVV10, on the lowest structures that a search on learned potentials and DFT's relaxations found. A mean or a change counts from the starting surface. RPBE, rev-vdW-DF2 and HSE06 are single points on the r²SCAN+rVV10 structures and lattice, and of those only rev-vdW-DF2 has dispersion. The cell keeps the untreated lattice, so a modified layer can be strained. Energies have no zero-point, thermal or spin–orbit terms, and none is a barrier. These values haven't been checked against measurements."}], "members": [{"member": "a rearranged form of bare monoclinic HfO₂(001), at 5.7 per nm²", "r²SCAN+rVV10": 0.5, "RPBE": 0.53, "rev-vdW-DF2": 0.4, "HSE06": 0.48}, {"member": "a rearranged form of bare monoclinic ZrO₂(001), at 5.6 per nm²", "r²SCAN+rVV10": 0.71, "RPBE": 0.73, "rev-vdW-DF2": 0.59, "HSE06": 0.7}, {"member": "bare monoclinic WO₃(001), at 2.8 per nm²", "note": "Its own record lists a doubt.", "r²SCAN+rVV10": 0.16, "RPBE": 0.05, "rev-vdW-DF2": -0.08, "HSE06": 0.2}], "agreement": {"margin": 0.03, "all methods": {"on_each_member's_sign": {"agree": 2, "disagree": 1}, "on_each_pair's_order": {"agree": 3, "disagree": 0}}, "RPBE against r²SCAN+rVV10": {"on_each_member's_sign": {"agree": 3, "disagree": 0}, "on_each_pair's_order": {"agree": 3, "disagree": 0}, "mean_difference": -0.02, "mean_absolute_difference_as_percent_of_the_mean_size": 11.7, "mean_absolute_difference_in_changes_between_members_as_percent_of_their_mean_size": 25.5}, "rev-vdW-DF2 against r²SCAN+rVV10": {"on_each_member's_sign": {"agree": 2, "disagree": 1}, "on_each_pair's_order": {"agree": 3, "disagree": 0}, "mean_difference": -0.153, "mean_absolute_difference_as_percent_of_the_mean_size": 33.6, "mean_absolute_difference_in_changes_between_members_as_percent_of_their_mean_size": 25.5}, "HSE06 against r²SCAN+rVV10": {"on_each_member's_sign": {"agree": 3, "disagree": 0}, "on_each_pair's_order": {"agree": 3, "disagree": 0}, "mean_difference": 0.00333, "mean_absolute_difference_as_percent_of_the_mean_size": 5.1, "mean_absolute_difference_in_changes_between_members_as_percent_of_their_mean_size": 10.9}}}]}